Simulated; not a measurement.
{"formula": "V3Mn8Ga", "space_group": "P3m1", "property": "a calculation that gave no result", "of": {"calculation": "magnetocrystalline anisotropy", "settings": {"functional": "r2SCAN", "self-consistent": false}}, "method": {"name": "magnetocrystalline anisotropy, for the crystal as relaxed in r²SCAN", "program": "dft"}, "notes": ["The remaining notes are on the crystal's structure and ground state.", "r²SCAN can give a metal moments that are too large, or that the real one lacks, and can choose the wrong order."], "structure": {"cell": {"a": 4.916, "c": 7.606}, "sites": [["V", "1a", 0, 0, 0], ["V", "1a", 0, 0, 0.385], ["V", "1b", "1/3", "2/3", 0.5098], ["Mn", "1c", "2/3", "1/3", 0.4337], ["Mn", "1c", "2/3", "1/3", 0.9385], ["Mn", "3d", 0.4933, 0.5067, 0.1892], ["Mn", "3d", 0.8388, 0.1612, 0.686], ["Ga", "1b", "1/3", "2/3", 0.8759]], "relaxed_in": "r²SCAN", "starting_structure": "a guess, made by putting other elements into a structure that a learned potential had relaxed, and scaling its cell"}, "ground_state": {"method": "r²SCAN", "program": "dft", "energy_above_hull_meV_per_atom": 261, "magnetic_order": "ferrimagnetic"}, "notes_on_the_results": {"notes": ["The anisotropy is not settled, since the spins' response to spin–orbit coupling comes out unstable. An unstable response may be the method's fault, or the calculated collinear order may be no minimum."]}, "run_times": {"this_calculation": ["r²SCAN single point with force-theorem magnetic anisotropy, stopped by an error, 3 runs (12 atoms, 288 k-points, spin-polarised): 1.8 to 3.6 min each on 16 vCPUs (Intel Xeon), summing to 7.4 min."]}}